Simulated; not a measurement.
{"series": "Thermal ALD from Ti(CH3CH(CH3)O)4 and Si3H8", "what_changes": "the film or its face", "about": "These values are gathered from the members' own records, and the series may have further members that aren't given here. A pair of members is compared in the methods that have both. The methods disagree on it if two put it in opposite orders, each by more than any stated margin, and it's otherwise too close to tell if one is within that margin. Signs are counted likewise. A percentage is null where the mean size is within the margin. Agreement between methods doesn't show that they're right.", "quantities": [{"quantity": "the lowest temperature at which the precursor by itself goes on depositing its metal, or a carbide, nitride, oxide or phosphide of it, in K", "methods_and_checks": ["Our own mean-field simulations of thermal ALD on one face of the film, every 25 °C from 50 to 650 °C, with rate constants from plane-wave DFT: rev-vdW-DF2's structures and vibrations, and each functional's single points. Doses are 10 Pa of the precursor for 2 s and 100 Pa of each co-reactant for 10 s. optB88-vdW is close kin to rev-vdW-DF2, and RPBE has no dispersion, which can give a molecule a false barrier to landing. The model has only the film's own surface and buries free carbon only where a quantity says so, so it can miss the decomposition that ends a real window. It assumes that by-products never return, so that an uphill cycle can run, that a dose of Si or B limits itself, and that just one layer of a compound film can react in a cycle, and mixes freely. It also assumes that H and a co-reactant's own species don't crowd the precursor's, though in DFT's layers they do. Many windows rest on that, so a note gives rev-vdW-DF2's value with shared crowding where it differs. Each cycle has its own list of steps, whose choice can change a carbon-bearing precursor's growth hundreds of times, and decide whether there is any. A full layer can jam, since a step's products need their whole size in it, which can give a false lack of growth. Growth can be very sensitive to those sizes: making one residue 7% smaller cut one cycle's a hundredfold, and giving fragments that differ only in H their own sizes, in place of one, moved some onsets by over 200 K, in several functionals alike. Growth counts as the film's where it's near its composition, the precursor doesn't go on depositing with its residues, and no one foreign solid stays favoured, with over one atom a nm² of its foreign elements on the face, through all the doses (in unlimited growth, the precursor's) of the last cycle, or of most of the last ones where they swing. One usually is after some dose, so a real film may be impure. Growth doesn't count as self-limited where a longer dose of the precursor, or of a co-reactant with Al or Zn, was found to raise the deposit steeply, to several layers. All four functionals put every checked deposition from a halide, a carbonyl or RuO4 too far uphill, by about half of its enthalpy's mean size, so a lack of growth, or etching, may be false even where they agree. This model missed our pass mark against published processes (70% of each outcome right, and temperatures within 50 K, better than guessing their median and 75% in order). So did an earlier version, whose cases guided its changes. It ran at its own doses, on flat faces, and is fitted to no case, but wasn't built blind to any. Growth counted, self-limited or not, at any temperature that the paper tried, unless one foreign solid stayed favoured. The figures are rev-vdW-DF2's. Its new cases are too few for a pass. Of 6 processes that grew the metal, it grew it in 3, but all of those are just old cases with one more dose. In 6 that grew an oxide or a nitride, it grew no metal, but nothing else either. For 7 precursors, its temperatures of decomposition were a mean 219 K from the published ones (42% of the absolute temperature; +162 K with its sign), or 120 K (23%; +40 K) if their carbon can become graphite, against 85 K for guessing their median. Many of the published ones are only upper bounds, and one is disputed. On the old cases, which are no test of the changes, it grew the metal in 19 of the 24 that did (RPBE in 4, and rev-vdW-DF2 in 2 if every adsorbate crowds every other), and wrongly in 3 of the 11 that didn't. It was off by 78 K (16%; +58 K) in 18 lowest reported temperatures of growth, against 47 K for guessing, and by 267 K (50%; +255 K) in 8 of decomposition, or 126 K (24%; +37 K) with graphite, against 86 K. Temperatures outside 50 to 650 °C count as those ends, and without graphite 9 of the 15 precursors didn't decompose below 650 °C. Most of the processes that grew the metal burn the ligands of Ru, Rh or Ir, and none confirms the model's growth from a chloride, or of a silicide or an aluminide. The model also missed our pass mark on published processes for Co, Cu, Ni, Pt, W and four nitrides, with no silicide or aluminide among them. They were listed beforehand, but the model was then changed after runs on closely related cycles, and a few weren't calculated. In rev-vdW-DF2 it grew the metal in 13 of 15 that did (7 if every adsorbate crowds every other, and 4 in RPBE), though two of those were only a Cu precursor's own decomposition. The count stayed at 13 until more of nitrogen's steps were added, which made it 14, but that came after these results had been seen, so the gain is no test. It grew the metal in just 2 of 12 more that had been set aside as poorer tests. It grew a conducting nitride in 2 of 10 that did, and only from 450 °C. Of 28 that gave an oxide, another nitride or nothing, it wrongly grew the conductor in 11 (4 with that crowding), and nothing in 14. With O₂ or O₃ as the only co-reactant, all 12 processes of Co, Cu, Ni and W really gave oxides, but it gave the metal in 7. It was off by a mean 122 K (23% of the absolute temperature; +89 K with its sign) in 11 lowest reported temperatures of growth, most of all on the nitrides, against 79 K for guessing their median. In 11 temperatures of decomposition, many only bounds and none on Cu or Ni, it was off by 264 K (51%; +264 K), or 135 K (26%; +84 K) with graphite, against 66 K. Those figures count as 650 °C the 2 that didn't grow below that, and the 7 that didn't decompose (1 with graphite)."], "members": [{"member": "C49-TiSi₂(021)", "note": "No temperature can be given in RPBE. With shared crowding, 648 K. Any metal from the precursor by itself grows at this compound face's rates, though it would soon cover the face, so such growth may be false. The precursor's carbon has no sink in the model's main runs, so any that stays shuts the face, and limits the growth by assumption. A lack of deposition by the precursor alone, or a window's upper end, is therefore no sign that it's stable. In the other limit, if its carbon can also become graphite with no barrier, which may be too easy, the precursor alone first goes on depositing at 200 °C in rev-vdW-DF2. Only bare C atoms and chains become graphite, so any other fragments can jam the face, and delay that by over 100 K.", "rev-vdW-DF2": 598.0, "r²SCAN+rVV10": 648.0, "optB88-vdW": 698.0}, {"member": "C54-TiSi₂(111)", "note": "No temperature can be given in rev-vdW-DF2, r²SCAN+rVV10, optB88-vdW and RPBE. The precursor's carbon has no sink in the model's main runs, so any that stays shuts the face, and limits the growth by assumption. A lack of deposition by the precursor alone, or a window's upper end, is therefore no sign that it's stable. In the other limit, if its carbon can also become graphite with no barrier, which may be too easy, the precursor alone first goes on depositing at 650 °C in rev-vdW-DF2. Only bare C atoms and chains become graphite, so any other fragments can jam the face, and delay that by over 100 K. Near or below the simulated amounts of O*, DFT's layers rebuild the face or react, so their saturation is unsure, and a real face may go on reacting."}, {"member": "C54-TiSi₂(131)", "note": "No temperature can be given in rev-vdW-DF2 and r²SCAN+rVV10. With shared crowding, 823 K. Any metal from the precursor by itself grows at this compound face's rates, though it would soon cover the face, so such growth may be false. The precursor's carbon has no sink in the model's main runs, so any that stays shuts the face, and limits the growth by assumption. A lack of deposition by the precursor alone, or a window's upper end, is therefore no sign that it's stable. In the other limit, if its carbon can also become graphite with no barrier, which may be too easy, the precursor alone first goes on depositing at 300 °C in rev-vdW-DF2. Only bare C atoms and chains become graphite, so any other fragments can jam the face, and delay that by over 100 K.", "optB88-vdW": 898.0, "RPBE": 573.0}, {"member": "Ti₅Si₃(0001)", "note": "No temperature can be given in rev-vdW-DF2, r²SCAN+rVV10, optB88-vdW and RPBE. The precursor's carbon has no sink in the model's main runs, so any that stays shuts the face, and limits the growth by assumption. A lack of deposition by the precursor alone, or a window's upper end, is therefore no sign that it's stable. In the other limit, if its carbon can also become graphite with no barrier, which may be too easy, the precursor alone still stops up to 650 °C in rev-vdW-DF2. Other residues, or fragments that don't reach bare C, can still shut the face, so that is no sign of stability either."}]}, {"quantity": "the lowest temperature at which one dose of the precursor by itself leaves a C atom a nm² in broken ligands, in K", "methods_and_checks": ["Our own mean-field simulations of thermal ALD on one face of the film, every 25 °C from 50 to 650 °C, with rate constants from plane-wave DFT: rev-vdW-DF2's structures and vibrations, and each functional's single points. Doses are 10 Pa of the precursor for 2 s and 100 Pa of each co-reactant for 10 s. optB88-vdW is close kin to rev-vdW-DF2, and RPBE has no dispersion, which can give a molecule a false barrier to landing. The model has only the film's own surface and buries free carbon only where a quantity says so, so it can miss the decomposition that ends a real window. It assumes that by-products never return, so that an uphill cycle can run, that a dose of Si or B limits itself, and that just one layer of a compound film can react in a cycle, and mixes freely. It also assumes that H and a co-reactant's own species don't crowd the precursor's, though in DFT's layers they do. Many windows rest on that, so a note gives rev-vdW-DF2's value with shared crowding where it differs. Each cycle has its own list of steps, whose choice can change a carbon-bearing precursor's growth hundreds of times, and decide whether there is any. A full layer can jam, since a step's products need their whole size in it, which can give a false lack of growth. Growth can be very sensitive to those sizes: making one residue 7% smaller cut one cycle's a hundredfold, and giving fragments that differ only in H their own sizes, in place of one, moved some onsets by over 200 K, in several functionals alike. Growth counts as the film's where it's near its composition, the precursor doesn't go on depositing with its residues, and no one foreign solid stays favoured, with over one atom a nm² of its foreign elements on the face, through all the doses (in unlimited growth, the precursor's) of the last cycle, or of most of the last ones where they swing. One usually is after some dose, so a real film may be impure. Growth doesn't count as self-limited where a longer dose of the precursor, or of a co-reactant with Al or Zn, was found to raise the deposit steeply, to several layers. All four functionals put every checked deposition from a halide, a carbonyl or RuO4 too far uphill, by about half of its enthalpy's mean size, so a lack of growth, or etching, may be false even where they agree. This model missed our pass mark against published processes (70% of each outcome right, and temperatures within 50 K, better than guessing their median and 75% in order). So did an earlier version, whose cases guided its changes. It ran at its own doses, on flat faces, and is fitted to no case, but wasn't built blind to any. Growth counted, self-limited or not, at any temperature that the paper tried, unless one foreign solid stayed favoured. The figures are rev-vdW-DF2's. Its new cases are too few for a pass. Of 6 processes that grew the metal, it grew it in 3, but all of those are just old cases with one more dose. In 6 that grew an oxide or a nitride, it grew no metal, but nothing else either. For 7 precursors, its temperatures of decomposition were a mean 219 K from the published ones (42% of the absolute temperature; +162 K with its sign), or 120 K (23%; +40 K) if their carbon can become graphite, against 85 K for guessing their median. Many of the published ones are only upper bounds, and one is disputed. On the old cases, which are no test of the changes, it grew the metal in 19 of the 24 that did (RPBE in 4, and rev-vdW-DF2 in 2 if every adsorbate crowds every other), and wrongly in 3 of the 11 that didn't. It was off by 78 K (16%; +58 K) in 18 lowest reported temperatures of growth, against 47 K for guessing, and by 267 K (50%; +255 K) in 8 of decomposition, or 126 K (24%; +37 K) with graphite, against 86 K. Temperatures outside 50 to 650 °C count as those ends, and without graphite 9 of the 15 precursors didn't decompose below 650 °C. Most of the processes that grew the metal burn the ligands of Ru, Rh or Ir, and none confirms the model's growth from a chloride, or of a silicide or an aluminide. The model also missed our pass mark on published processes for Co, Cu, Ni, Pt, W and four nitrides, with no silicide or aluminide among them. They were listed beforehand, but the model was then changed after runs on closely related cycles, and a few weren't calculated. In rev-vdW-DF2 it grew the metal in 13 of 15 that did (7 if every adsorbate crowds every other, and 4 in RPBE), though two of those were only a Cu precursor's own decomposition. The count stayed at 13 until more of nitrogen's steps were added, which made it 14, but that came after these results had been seen, so the gain is no test. It grew the metal in just 2 of 12 more that had been set aside as poorer tests. It grew a conducting nitride in 2 of 10 that did, and only from 450 °C. Of 28 that gave an oxide, another nitride or nothing, it wrongly grew the conductor in 11 (4 with that crowding), and nothing in 14. With O₂ or O₃ as the only co-reactant, all 12 processes of Co, Cu, Ni and W really gave oxides, but it gave the metal in 7. It was off by a mean 122 K (23% of the absolute temperature; +89 K with its sign) in 11 lowest reported temperatures of growth, most of all on the nitrides, against 79 K for guessing their median. In 11 temperatures of decomposition, many only bounds and none on Cu or Ni, it was off by 264 K (51%; +264 K), or 135 K (26%; +84 K) with graphite, against 66 K. Those figures count as 650 °C the 2 that didn't grow below that, and the 7 that didn't decompose (1 with graphite)."], "members": [{"member": "C49-TiSi₂(021)", "note": "None up to 923 K in RPBE. Any metal from the precursor by itself grows at this compound face's rates, though it would soon cover the face, so such growth may be false. The precursor's carbon has no sink in the model's main runs, so any that stays shuts the face, and limits the growth by assumption. A lack of deposition by the precursor alone, or a window's upper end, is therefore no sign that it's stable. In the other limit, if its carbon can also become graphite with no barrier, which may be too easy, the precursor alone first goes on depositing at 200 °C in rev-vdW-DF2. Only bare C atoms and chains become graphite, so any other fragments can jam the face, and delay that by over 100 K.", "rev-vdW-DF2": 398.0, "r²SCAN+rVV10": 448.0, "optB88-vdW": 448.0}, {"member": "C54-TiSi₂(111)", "note": "None up to 923 K in RPBE. With shared crowding, 398 K. The precursor's carbon has no sink in the model's main runs, so any that stays shuts the face, and limits the growth by assumption. A lack of deposition by the precursor alone, or a window's upper end, is therefore no sign that it's stable. In the other limit, if its carbon can also become graphite with no barrier, which may be too easy, the precursor alone first goes on depositing at 650 °C in rev-vdW-DF2. Only bare C atoms and chains become graphite, so any other fragments can jam the face, and delay that by over 100 K. Near or below the simulated amounts of O*, DFT's layers rebuild the face or react, so their saturation is unsure, and a real face may go on reacting.", "rev-vdW-DF2": 373.0, "r²SCAN+rVV10": 398.0, "optB88-vdW": 398.0}, {"member": "C54-TiSi₂(131)", "note": "Perhaps lower in rev-vdW-DF2, r²SCAN+rVV10 and optB88-vdW. With shared crowding, 498 K. Any metal from the precursor by itself grows at this compound face's rates, though it would soon cover the face, so such growth may be false. The precursor's carbon has no sink in the model's main runs, so any that stays shuts the face, and limits the growth by assumption. A lack of deposition by the precursor alone, or a window's upper end, is therefore no sign that it's stable. In the other limit, if its carbon can also become graphite with no barrier, which may be too easy, the precursor alone first goes on depositing at 300 °C in rev-vdW-DF2. Only bare C atoms and chains become graphite, so any other fragments can jam the face, and delay that by over 100 K.", "rev-vdW-DF2": 323.0, "r²SCAN+rVV10": 323.0, "optB88-vdW": 323.0, "RPBE": 648.0}, {"member": "Ti₅Si₃(0001)", "note": "None up to 923 K in RPBE. Perhaps lower in rev-vdW-DF2, r²SCAN+rVV10 and optB88-vdW. The precursor's carbon has no sink in the model's main runs, so any that stays shuts the face, and limits the growth by assumption. A lack of deposition by the precursor alone, or a window's upper end, is therefore no sign that it's stable. In the other limit, if its carbon can also become graphite with no barrier, which may be too easy, the precursor alone still stops up to 650 °C in rev-vdW-DF2. Other residues, or fragments that don't reach bare C, can still shut the face, so that is no sign of stability either.", "rev-vdW-DF2": 323.0, "r²SCAN+rVV10": 323.0, "optB88-vdW": 323.0}], "agreement": {"margin": 25.0, "all methods but RPBE": {"on_each_member's_sign": {"agree": 4, "disagree": 0}, "on_each_pair's_order": {"agree": 4, "disagree": 0, "too_close_to_tell": 2}}, "all methods": {"on_each_member's_sign": {"agree": 4, "disagree": 0}, "on_each_pair's_order": {"agree": 4, "disagree": 0, "too_close_to_tell": 2}}, "r²SCAN+rVV10 against rev-vdW-DF2": {"on_each_member's_sign": {"agree": 4, "disagree": 0}, "on_each_pair's_order": {"agree": 4, "disagree": 0, "too_close_to_tell": 2}, "mean_difference": 18.8, "mean_absolute_difference_as_percent_of_the_mean_size": 5.3, "mean_absolute_difference_in_changes_between_members_as_percent_of_their_mean_size": 63.6}, "optB88-vdW against rev-vdW-DF2": {"on_each_member's_sign": {"agree": 4, "disagree": 0}, "on_each_pair's_order": {"agree": 4, "disagree": 0, "too_close_to_tell": 2}, "mean_difference": 18.8, "mean_absolute_difference_as_percent_of_the_mean_size": 5.3, "mean_absolute_difference_in_changes_between_members_as_percent_of_their_mean_size": 63.6}}}, {"quantity": "the lowest temperature at which the precursor by itself goes on depositing if its carbon can also become graphite with no barrier, in K", "methods_and_checks": ["Our own mean-field simulations of thermal ALD on one face of the film, every 25 °C from 50 to 650 °C, with rate constants from plane-wave DFT: rev-vdW-DF2's structures and vibrations, and each functional's single points. Doses are 10 Pa of the precursor for 2 s and 100 Pa of each co-reactant for 10 s. optB88-vdW is close kin to rev-vdW-DF2, and RPBE has no dispersion, which can give a molecule a false barrier to landing. The model has only the film's own surface and buries free carbon only where a quantity says so, so it can miss the decomposition that ends a real window. It assumes that by-products never return, so that an uphill cycle can run, that a dose of Si or B limits itself, and that just one layer of a compound film can react in a cycle, and mixes freely. It also assumes that H and a co-reactant's own species don't crowd the precursor's, though in DFT's layers they do. Many windows rest on that, so a note gives rev-vdW-DF2's value with shared crowding where it differs. Each cycle has its own list of steps, whose choice can change a carbon-bearing precursor's growth hundreds of times, and decide whether there is any. A full layer can jam, since a step's products need their whole size in it, which can give a false lack of growth. Growth can be very sensitive to those sizes: making one residue 7% smaller cut one cycle's a hundredfold, and giving fragments that differ only in H their own sizes, in place of one, moved some onsets by over 200 K, in several functionals alike. Growth counts as the film's where it's near its composition, the precursor doesn't go on depositing with its residues, and no one foreign solid stays favoured, with over one atom a nm² of its foreign elements on the face, through all the doses (in unlimited growth, the precursor's) of the last cycle, or of most of the last ones where they swing. One usually is after some dose, so a real film may be impure. Growth doesn't count as self-limited where a longer dose of the precursor, or of a co-reactant with Al or Zn, was found to raise the deposit steeply, to several layers. All four functionals put every checked deposition from a halide, a carbonyl or RuO4 too far uphill, by about half of its enthalpy's mean size, so a lack of growth, or etching, may be false even where they agree. This model missed our pass mark against published processes (70% of each outcome right, and temperatures within 50 K, better than guessing their median and 75% in order). So did an earlier version, whose cases guided its changes. It ran at its own doses, on flat faces, and is fitted to no case, but wasn't built blind to any. Growth counted, self-limited or not, at any temperature that the paper tried, unless one foreign solid stayed favoured. The figures are rev-vdW-DF2's. Its new cases are too few for a pass. Of 6 processes that grew the metal, it grew it in 3, but all of those are just old cases with one more dose. In 6 that grew an oxide or a nitride, it grew no metal, but nothing else either. For 7 precursors, its temperatures of decomposition were a mean 219 K from the published ones (42% of the absolute temperature; +162 K with its sign), or 120 K (23%; +40 K) if their carbon can become graphite, against 85 K for guessing their median. Many of the published ones are only upper bounds, and one is disputed. On the old cases, which are no test of the changes, it grew the metal in 19 of the 24 that did (RPBE in 4, and rev-vdW-DF2 in 2 if every adsorbate crowds every other), and wrongly in 3 of the 11 that didn't. It was off by 78 K (16%; +58 K) in 18 lowest reported temperatures of growth, against 47 K for guessing, and by 267 K (50%; +255 K) in 8 of decomposition, or 126 K (24%; +37 K) with graphite, against 86 K. Temperatures outside 50 to 650 °C count as those ends, and without graphite 9 of the 15 precursors didn't decompose below 650 °C. Most of the processes that grew the metal burn the ligands of Ru, Rh or Ir, and none confirms the model's growth from a chloride, or of a silicide or an aluminide. The model also missed our pass mark on published processes for Co, Cu, Ni, Pt, W and four nitrides, with no silicide or aluminide among them. They were listed beforehand, but the model was then changed after runs on closely related cycles, and a few weren't calculated. In rev-vdW-DF2 it grew the metal in 13 of 15 that did (7 if every adsorbate crowds every other, and 4 in RPBE), though two of those were only a Cu precursor's own decomposition. The count stayed at 13 until more of nitrogen's steps were added, which made it 14, but that came after these results had been seen, so the gain is no test. It grew the metal in just 2 of 12 more that had been set aside as poorer tests. It grew a conducting nitride in 2 of 10 that did, and only from 450 °C. Of 28 that gave an oxide, another nitride or nothing, it wrongly grew the conductor in 11 (4 with that crowding), and nothing in 14. With O₂ or O₃ as the only co-reactant, all 12 processes of Co, Cu, Ni and W really gave oxides, but it gave the metal in 7. It was off by a mean 122 K (23% of the absolute temperature; +89 K with its sign) in 11 lowest reported temperatures of growth, most of all on the nitrides, against 79 K for guessing their median. In 11 temperatures of decomposition, many only bounds and none on Cu or Ni, it was off by 264 K (51%; +264 K), or 135 K (26%; +84 K) with graphite, against 66 K. Those figures count as 650 °C the 2 that didn't grow below that, and the 7 that didn't decompose (1 with graphite)."], "members": [{"member": "C49-TiSi₂(021)", "note": "No temperature can be given in RPBE. With shared crowding, 498 K. Any metal from the precursor by itself grows at this compound face's rates, though it would soon cover the face, so such growth may be false. The precursor's carbon has no sink in the model's main runs, so any that stays shuts the face, and limits the growth by assumption. A lack of deposition by the precursor alone, or a window's upper end, is therefore no sign that it's stable. In the other limit, if its carbon can also become graphite with no barrier, which may be too easy, the precursor alone first goes on depositing at 200 °C in rev-vdW-DF2. Only bare C atoms and chains become graphite, so any other fragments can jam the face, and delay that by over 100 K.", "rev-vdW-DF2": 473.0, "r²SCAN+rVV10": 523.0, "optB88-vdW": 498.0}, {"member": "C54-TiSi₂(111)", "note": "No temperature can be given in r²SCAN+rVV10, optB88-vdW and RPBE. With shared crowding, none. The precursor's carbon has no sink in the model's main runs, so any that stays shuts the face, and limits the growth by assumption. A lack of deposition by the precursor alone, or a window's upper end, is therefore no sign that it's stable. In the other limit, if its carbon can also become graphite with no barrier, which may be too easy, the precursor alone first goes on depositing at 650 °C in rev-vdW-DF2. Only bare C atoms and chains become graphite, so any other fragments can jam the face, and delay that by over 100 K. Near or below the simulated amounts of O*, DFT's layers rebuild the face or react, so their saturation is unsure, and a real face may go on reacting.", "rev-vdW-DF2": 923.0}, {"member": "C54-TiSi₂(131)", "note": "Any metal from the precursor by itself grows at this compound face's rates, though it would soon cover the face, so such growth may be false. The precursor's carbon has no sink in the model's main runs, so any that stays shuts the face, and limits the growth by assumption. A lack of deposition by the precursor alone, or a window's upper end, is therefore no sign that it's stable. In the other limit, if its carbon can also become graphite with no barrier, which may be too easy, the precursor alone first goes on depositing at 300 °C in rev-vdW-DF2. Only bare C atoms and chains become graphite, so any other fragments can jam the face, and delay that by over 100 K.", "rev-vdW-DF2": 573.0, "r²SCAN+rVV10": 723.0, "optB88-vdW": 548.0, "RPBE": 523.0}, {"member": "Ti₅Si₃(0001)", "note": "No temperature can be given in rev-vdW-DF2, r²SCAN+rVV10, optB88-vdW and RPBE. The precursor's carbon has no sink in the model's main runs, so any that stays shuts the face, and limits the growth by assumption. A lack of deposition by the precursor alone, or a window's upper end, is therefore no sign that it's stable. In the other limit, if its carbon can also become graphite with no barrier, which may be too easy, the precursor alone still stops up to 650 °C in rev-vdW-DF2. Other residues, or fragments that don't reach bare C, can still shut the face, so that is no sign of stability either."}], "agreement": {"margin": 25.0, "all methods but RPBE": {"on_each_member's_sign": {"agree": 2, "disagree": 0}, "on_each_pair's_order": {"agree": 1, "disagree": 0}}, "all methods": {"on_each_member's_sign": {"agree": 2, "disagree": 0}, "on_each_pair's_order": {"agree": 1, "disagree": 0}}, "r²SCAN+rVV10 against rev-vdW-DF2": {"on_each_member's_sign": {"agree": 2, "disagree": 0}, "on_each_pair's_order": {"agree": 1, "disagree": 0}, "mean_difference": 100.0, "mean_absolute_difference_as_percent_of_the_mean_size": 19.1, "mean_absolute_difference_in_changes_between_members_as_percent_of_their_mean_size": 100.0}, "optB88-vdW against rev-vdW-DF2": {"on_each_member's_sign": {"agree": 2, "disagree": 0}, "on_each_pair's_order": {"agree": 1, "disagree": 0}, "mean_difference": 0.0, "mean_absolute_difference_as_percent_of_the_mean_size": 4.8, "mean_absolute_difference_in_changes_between_members_as_percent_of_their_mean_size": 50.0}}}, {"quantity": "the width of the film's window of self-limited growth up to 400 °C, in K (25 for each temperature in it)", "methods_and_checks": ["Our own mean-field simulations of thermal ALD on one face of the film, every 25 °C from 50 to 650 °C, with rate constants from plane-wave DFT: rev-vdW-DF2's structures and vibrations, and each functional's single points. Doses are 10 Pa of the precursor for 2 s and 100 Pa of each co-reactant for 10 s. optB88-vdW is close kin to rev-vdW-DF2, and RPBE has no dispersion, which can give a molecule a false barrier to landing. The model has only the film's own surface and buries free carbon only where a quantity says so, so it can miss the decomposition that ends a real window. It assumes that by-products never return, so that an uphill cycle can run, that a dose of Si or B limits itself, and that just one layer of a compound film can react in a cycle, and mixes freely. It also assumes that H and a co-reactant's own species don't crowd the precursor's, though in DFT's layers they do. Many windows rest on that, so a note gives rev-vdW-DF2's value with shared crowding where it differs. Each cycle has its own list of steps, whose choice can change a carbon-bearing precursor's growth hundreds of times, and decide whether there is any. A full layer can jam, since a step's products need their whole size in it, which can give a false lack of growth. Growth can be very sensitive to those sizes: making one residue 7% smaller cut one cycle's a hundredfold, and giving fragments that differ only in H their own sizes, in place of one, moved some onsets by over 200 K, in several functionals alike. Growth counts as the film's where it's near its composition, the precursor doesn't go on depositing with its residues, and no one foreign solid stays favoured, with over one atom a nm² of its foreign elements on the face, through all the doses (in unlimited growth, the precursor's) of the last cycle, or of most of the last ones where they swing. One usually is after some dose, so a real film may be impure. Growth doesn't count as self-limited where a longer dose of the precursor, or of a co-reactant with Al or Zn, was found to raise the deposit steeply, to several layers. All four functionals put every checked deposition from a halide, a carbonyl or RuO4 too far uphill, by about half of its enthalpy's mean size, so a lack of growth, or etching, may be false even where they agree. This model missed our pass mark against published processes (70% of each outcome right, and temperatures within 50 K, better than guessing their median and 75% in order). So did an earlier version, whose cases guided its changes. It ran at its own doses, on flat faces, and is fitted to no case, but wasn't built blind to any. Growth counted, self-limited or not, at any temperature that the paper tried, unless one foreign solid stayed favoured. The figures are rev-vdW-DF2's. Its new cases are too few for a pass. Of 6 processes that grew the metal, it grew it in 3, but all of those are just old cases with one more dose. In 6 that grew an oxide or a nitride, it grew no metal, but nothing else either. For 7 precursors, its temperatures of decomposition were a mean 219 K from the published ones (42% of the absolute temperature; +162 K with its sign), or 120 K (23%; +40 K) if their carbon can become graphite, against 85 K for guessing their median. Many of the published ones are only upper bounds, and one is disputed. On the old cases, which are no test of the changes, it grew the metal in 19 of the 24 that did (RPBE in 4, and rev-vdW-DF2 in 2 if every adsorbate crowds every other), and wrongly in 3 of the 11 that didn't. It was off by 78 K (16%; +58 K) in 18 lowest reported temperatures of growth, against 47 K for guessing, and by 267 K (50%; +255 K) in 8 of decomposition, or 126 K (24%; +37 K) with graphite, against 86 K. Temperatures outside 50 to 650 °C count as those ends, and without graphite 9 of the 15 precursors didn't decompose below 650 °C. Most of the processes that grew the metal burn the ligands of Ru, Rh or Ir, and none confirms the model's growth from a chloride, or of a silicide or an aluminide. The model also missed our pass mark on published processes for Co, Cu, Ni, Pt, W and four nitrides, with no silicide or aluminide among them. They were listed beforehand, but the model was then changed after runs on closely related cycles, and a few weren't calculated. In rev-vdW-DF2 it grew the metal in 13 of 15 that did (7 if every adsorbate crowds every other, and 4 in RPBE), though two of those were only a Cu precursor's own decomposition. The count stayed at 13 until more of nitrogen's steps were added, which made it 14, but that came after these results had been seen, so the gain is no test. It grew the metal in just 2 of 12 more that had been set aside as poorer tests. It grew a conducting nitride in 2 of 10 that did, and only from 450 °C. Of 28 that gave an oxide, another nitride or nothing, it wrongly grew the conductor in 11 (4 with that crowding), and nothing in 14. With O₂ or O₃ as the only co-reactant, all 12 processes of Co, Cu, Ni and W really gave oxides, but it gave the metal in 7. It was off by a mean 122 K (23% of the absolute temperature; +89 K with its sign) in 11 lowest reported temperatures of growth, most of all on the nitrides, against 79 K for guessing their median. In 11 temperatures of decomposition, many only bounds and none on Cu or Ni, it was off by 264 K (51%; +264 K), or 135 K (26%; +84 K) with graphite, against 66 K. Those figures count as 650 °C the 2 that didn't grow below that, and the 7 that didn't decompose (1 with graphite)."], "members": [{"member": "C49-TiSi₂(021)", "note": "Any metal from the precursor by itself grows at this compound face's rates, though it would soon cover the face, so such growth may be false. The precursor's carbon has no sink in the model's main runs, so any that stays shuts the face, and limits the growth by assumption. A lack of deposition by the precursor alone, or a window's upper end, is therefore no sign that it's stable. In the other limit, if its carbon can also become graphite with no barrier, which may be too easy, the precursor alone first goes on depositing at 200 °C in rev-vdW-DF2. Only bare C atoms and chains become graphite, so any other fragments can jam the face, and delay that by over 100 K.", "rev-vdW-DF2": 0.0, "r²SCAN+rVV10": 0.0, "optB88-vdW": 0.0, "RPBE": 0.0}, {"member": "C54-TiSi₂(111)", "note": "The precursor's carbon has no sink in the model's main runs, so any that stays shuts the face, and limits the growth by assumption. A lack of deposition by the precursor alone, or a window's upper end, is therefore no sign that it's stable. In the other limit, if its carbon can also become graphite with no barrier, which may be too easy, the precursor alone first goes on depositing at 650 °C in rev-vdW-DF2. Only bare C atoms and chains become graphite, so any other fragments can jam the face, and delay that by over 100 K. Near or below the simulated amounts of O* and Si*, DFT's layers rebuild the face or react, so their saturation is unsure, and a real face may go on reacting.", "rev-vdW-DF2": 0.0, "r²SCAN+rVV10": 0.0, "optB88-vdW": 0.0, "RPBE": 0.0}, {"member": "C54-TiSi₂(131)", "note": "Any metal from the precursor by itself grows at this compound face's rates, though it would soon cover the face, so such growth may be false. The precursor's carbon has no sink in the model's main runs, so any that stays shuts the face, and limits the growth by assumption. A lack of deposition by the precursor alone, or a window's upper end, is therefore no sign that it's stable. In the other limit, if its carbon can also become graphite with no barrier, which may be too easy, the precursor alone first goes on depositing at 300 °C in rev-vdW-DF2. Only bare C atoms and chains become graphite, so any other fragments can jam the face, and delay that by over 100 K. Near or below the simulated amounts of Si*, DFT's layers rebuild the face or react, so their saturation is unsure, and a real face may go on reacting.", "rev-vdW-DF2": 0.0, "r²SCAN+rVV10": 0.0, "optB88-vdW": 0.0, "RPBE": 0.0}, {"member": "Ti₅Si₃(0001)", "note": "The precursor's carbon has no sink in the model's main runs, so any that stays shuts the face, and limits the growth by assumption. A lack of deposition by the precursor alone, or a window's upper end, is therefore no sign that it's stable. In the other limit, if its carbon can also become graphite with no barrier, which may be too easy, the precursor alone still stops up to 650 °C in rev-vdW-DF2. Other residues, or fragments that don't reach bare C, can still shut the face, so that is no sign of stability either.", "rev-vdW-DF2": 0.0, "r²SCAN+rVV10": 0.0, "optB88-vdW": 0.0, "RPBE": 0.0}], "agreement": {"margin": 25.0, "all methods but RPBE": {"on_each_member's_sign": {"agree": 0, "disagree": 0, "too_close_to_tell": 4}, "on_each_pair's_order": {"agree": 0, "disagree": 0, "too_close_to_tell": 6}}, "all methods": {"on_each_member's_sign": {"agree": 0, "disagree": 0, "too_close_to_tell": 4}, "on_each_pair's_order": {"agree": 0, "disagree": 0, "too_close_to_tell": 6}}, "r²SCAN+rVV10 against rev-vdW-DF2": {"on_each_member's_sign": {"agree": 0, "disagree": 0, "too_close_to_tell": 4}, "on_each_pair's_order": {"agree": 0, "disagree": 0, "too_close_to_tell": 6}, "mean_difference": 0.0, "mean_absolute_difference_as_percent_of_the_mean_size": null, "mean_absolute_difference_in_changes_between_members_as_percent_of_their_mean_size": null}, "optB88-vdW against rev-vdW-DF2": {"on_each_member's_sign": {"agree": 0, "disagree": 0, "too_close_to_tell": 4}, "on_each_pair's_order": {"agree": 0, "disagree": 0, "too_close_to_tell": 6}, "mean_difference": 0.0, "mean_absolute_difference_as_percent_of_the_mean_size": null, "mean_absolute_difference_in_changes_between_members_as_percent_of_their_mean_size": null}, "RPBE against rev-vdW-DF2": {"on_each_member's_sign": {"agree": 0, "disagree": 0, "too_close_to_tell": 4}, "on_each_pair's_order": {"agree": 0, "disagree": 0, "too_close_to_tell": 6}, "mean_difference": 0.0, "mean_absolute_difference_as_percent_of_the_mean_size": null, "mean_absolute_difference_in_changes_between_members_as_percent_of_their_mean_size": null}}}]}